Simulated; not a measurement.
{"formula": "Ca3Al2(SeO3)6", "space_group": "R-3c", "property": "lattice thermal conductivity", "of": {"temperature_K": 300}, "method": {"name": "the phonons' Boltzmann equation with three-phonon, four-phonon and isotope scattering, and wave-like tunnelling between branches, on forces from r²SCAN", "program": "The DFT code, phono3py 4.13 and FourPhonon 1.3, with our own scripts for the force constants", "known_error": "In our test of r²SCAN near 300 K on 44 crystals that are bonded in three dimensions, it lay typically 13% above single crystals' measured values and 50% above polycrystals', and one in ten was off by a factor of 2."}, "notes": ["The crystal is taken as perfectly ordered, and any mixing of its elements on one kind of site, as in a solid solution, would usually lower the conductivity, and greatly if their masses differ widely.", "The conductivity is a mean over directions, for the perfect lattice as it is at 0 K, whether or not that survives to this temperature.", "The force constants were fitted to the forces in 26 randomly displaced supercells, with Born charges found by perturbation theory with r²SCAN.", "The strongest bonds set the cubic forces' share, which says little of a loosely held atom.", "The carriers' medians are weighted by the heat that each mode carries, and that of the free path needn't be the product of the other two. These medians follow whichever modes still carry the heat, so more scattering can raise them.", "Branches are counted from the lowest at each wavevector.", "The phonons' mesh has 75 wavevectors, and a listed mode's share of the heat is that of all its equivalent wavevectors together. The modes nearest Γ also stand for the longer waves that the mesh misses, so their shares, and those of the lowest frequencies, depend on the mesh.", "Tunnelling between branches is in the conductivity, and is left out of the shares of the heat and of the medians.", "An element's sites are numbered in the order in which the structure lists them.", "Wavevectors q are in the reciprocal axes of the conventional cell.", "The remaining notes are on the crystal's structure and ground state.", "The gap in r²SCAN is typically 20 to 30% too narrow, by our tests."], "values": {"conductivity_W_per_m_K": 3.1, "conductivity_by_axis_W_per_m_K": {"a": 3.3, "b": 3.3, "c": 2.6}, "isotopically_pure_conductivity_W_per_m_K": 3.1, "conductivity_in_100_nm_grains_W_per_m_K": 2.2, "conductivity_by_axis_within_one_100_nm_grain_W_per_m_K": {"a": 2.4, "b": 2.4, "c": 1.8}, "frequency_below_which_heat_is_carried_in_100_nm_grains_cm-1": {"50%": 55, "90%": 126}, "percent_of_heat_by_the_lowest_three_branches_in_100_nm_grains": 59, "lattice_thermal_diffusivity_mm2_per_s": 1.4, "isochoric_heat_capacity_MJ_per_m3_K": 2.27, "heat_carriers": {"median_free_path_nm": 42, "median_speed_km_per_s": 2.9, "median_lifetime_ps": 13, "percent_of_heat_capacity_that_carries_half_the_heat": 0.49}, "frequency_below_which_heat_is_carried_cm-1": {"50%": 51, "90%": 97}, "percent_of_heat_by_frequency_cm-1": {"0 to 40": 34, "40 to 60": 33, "60 to 80": 18, "80 to 100": 6, "100 to 120": 2, "120 to 140": 2, "140 to 160": 1, "over 160": 5}, "percent_of_heat_by_branch": {"1": 22, "2": 22, "3": 24, "4": 5, "5": 11, "6": 3, "7 to 174": 14}, "modes_that_carry_the_most_heat": [{"branch": 3, "at": "q = (1/5, 0, 0)", "equivalent_wavevectors": 6, "frequency_cm-1": 52, "speed_km_per_s": 5.3, "lifetime_ps": 15, "percent_of_heat": 12.2}, {"branch": 2, "at": "q = (1/5, 0, 0)", "equivalent_wavevectors": 6, "frequency_cm-1": 30, "speed_km_per_s": 3.3, "lifetime_ps": 27, "percent_of_heat": 8.4}, {"branch": 1, "at": "q = (1/5, 0, 0)", "equivalent_wavevectors": 6, "frequency_cm-1": 29, "speed_km_per_s": 3.1, "lifetime_ps": 22, "percent_of_heat": 6.2}, {"branch": 5, "at": "q = (1/5, 0, 1)", "equivalent_wavevectors": 6, "frequency_cm-1": 69, "speed_km_per_s": 5.0, "lifetime_ps": 8.5, "percent_of_heat": 5.3}, {"branch": 5, "at": "q = (0, 1/5, 1)", "equivalent_wavevectors": 6, "frequency_cm-1": 62, "speed_km_per_s": 4.3, "lifetime_ps": 9.3, "percent_of_heat": 4.5}, {"branch": 2, "at": "q = (0, 1/5, 1)", "equivalent_wavevectors": 6, "frequency_cm-1": 45, "speed_km_per_s": 3.4, "lifetime_ps": 15, "percent_of_heat": 4.3}, {"branch": 1, "at": "q = (0, 1/5, 1)", "equivalent_wavevectors": 6, "frequency_cm-1": 33, "speed_km_per_s": 2.6, "lifetime_ps": 24, "percent_of_heat": 4.2}, {"branch": 3, "at": "q = (0, 0, 1)", "equivalent_wavevectors": 2, "frequency_cm-1": 35, "speed_km_per_s": 3.9, "lifetime_ps": 26, "percent_of_heat": 4.1}], "heat_capacity_weighted_anharmonic_linewidth_percent_of_frequency": 1.8, "cubic_forces_at_classical_thermal_displacements_percent_of_harmonic": 15, "four_phonon_percent_of_heat_carrying_phonons_scattering": 4, "tunnelling_percent_of_conductivity": 14}, "structure": {"cell": {"a": 8.452, "c": 38.106}, "sites": [["Ca", "18e", 0.4112, 0, 0.25], ["Al", "6a", 0, 0, 0.25], ["Al", "6b", 0, 0, 0], ["Se", "36f", 0.0058, 0.2905, 0.8039], ["O", "36f", 0.0504, 0.1982, 0.0305], ["O", "36f", 0.057, 0.2263, 0.3899], ["O", "36f", 0.0925, 0.213, 0.2207]], "relaxed_in": "r²SCAN", "starting_structure": "a guess, made by putting other elements into another crystal's structure, and relaxing or resizing it with learned potentials"}, "ground_state": {"method": "r²SCAN", "program": "dft", "energy_above_hull_meV_per_atom": 0, "magnetic_order": "none"}, "notes_on_the_results": {"notes": ["The conductivity would be 4% higher without four-phonon scattering, and unchanged in the relaxation-time approximation.", "Our own correction for the longest sound waves, which phono3py's mesh samples poorly, gives 20% of the conductivity.", "The grains' walls are taken to scatter every phonon. The conductivity in grains includes 0.43 W/(m K) of tunnelling, which was calculated again with the walls' scattering added to the modes' widths. The values by axis within one grain include tunnelling.", "Tunnelling isn't calculated again for the mean values without four-phonon scattering and with one isotope of each element, but is held at 0.43 W/(m K).", "By the fitted force constants, the lowest optical mode at Γ is 69 cm⁻¹, moving the atoms mostly perpendicular to c, with 47% of its kinetic energy on Se, 34% on O (14% on O2 and 11% on O3) and 16% on Ca; and the lowest mode of the waves that double the cell, at q = (0, 0, 3/2), is 42 cm⁻¹, moving the atoms mostly perpendicular to c, with 51% of its kinetic energy on Se, 31% on O (11% on O2 and 10% on O1) and 13% on Ca. A mode can be low because its atoms are heavy, so these shares needn't show which atom is held most loosely.", "A separate calculation of its harmonic spectrum, by frozen waves, found no imaginary mode at its own wavevectors."]}, "run_times": {"this_property": ["Drawing of randomly displaced supercells: 5 s on 4 vCPUs (AMD EPYC).", "r²SCAN single point, 30 runs: from 15 s (174 atoms, 2 k-points) to 3.2 min (290 atoms, 4 k-points) on 16 vCPUs, summing to 25 min.", "r²SCAN DFPT permittivity and Born charges with their ground state (58 atoms, 16 k-points, further k-points of its own for the field's response): 30 s on 16 vCPUs (Intel Xeon).", "phono3py and FourPhonon, phonon Boltzmann transport with three-phonon scattering and randomly sampled four-phonon processes, after a fit of force constants to given forces (58 atoms, 75 three-phonon q-points): 6.5 min on 16 vCPUs (AMD EPYC).", "Together these used 8.6 vCPU-hours."]}}